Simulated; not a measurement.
{"material": "F-43m TiPtSn(100) on I4/mmm K₂UO₄(001)", "family": "junctions of semiconductors and insulators", "design": {"substrate": "K2UO4", "film": "TiPtSn", "fit": 1}, "method": "One abrupt interface between two stoichiometric slabs in vacuum, at 0 K, with the film strained to the substrate. Indices are on the axes of each space group's standard setting. Each crystal was relaxed beforehand in r²SCAN+rVV10 in VASP. The learned potential PET-MAD ranked its faces and endings, and with D3 chose the arrangement, and but for magnetic metals and some other magnets set the film's thinning and inner displacements and each slab's far face, which DFT holds as they are. r²SCAN+rVV10 in our DFT code (PAW, 480 eV, dipole correction) relaxed up to 6 Å on each side of the interface, and the same atoms of each slab alone, for up to three pairs of endings. The values are those of the pair with the highest work of separation less the cost of its two cuts, which is the potential's less what the bare slabs gain in DFT. Band edges are those of the unstrained bulk crystals in HSE06, plus any spin–orbit shift from r²SCAN in VASP, lined up by the atoms' potentials in each slab's middle, and followed to the interface along any field there.", "check_against_measurements": {"summary": "The valence offsets were compared with published measurements on 103 pairs, whatever face was measured, and the conduction offsets on 40, many of them derived from measured gaps. They were 0.91 and 0.93 eV off (root mean square). Half of the valence offsets were within 0.38 eV, but 19 missed by over 1 eV, and the worst by 3.9 eV. Sorted afterwards, those with a face that is said to be made neutral by a partly filled plane, or with a warning of a field, did no better than predicting no change, and those with a gap of over 6 eV were about 1.2 eV off. The work and the dipole are unchecked. About a fifth of the library was added after this comparison: most of its magnets, ordered alloys and semimetals, every crystal of over 24 atoms, and those with Pr, Nd or a noble gas.", "properties": {"valence offset": {"bar": "missed, with a mean error in a change of 0.92 eV, against a bar of 0.35 and 1.76 for predicting no change", "least_change_taken_as_resolved": "0.95 eV"}, "conduction offset": {"bar": "missed, with a mean error in a change of 0.70 eV, against a bar of 0.35 and 1.42 for predicting no change", "least_change_taken_as_resolved": "0.95 eV"}}}, "known_limit": "Our DFT code often warns that a k-mesh, which is shifted off Γ, lacks the crystal's symmetry. For 107 bulk crystals with that warning, the HSE06 gaps were within 0.1 eV of VASP's. Its effect on the slabs is untested.", "warnings": ["Nothing tests how far the two crystals would react in time, or whether this interface could be grown. Other faces, endings or oxygen contents can give very different values."], "caution": "Some of these results are doubtful; see the notes after them.", "substrate": {"formula": "K2UO4", "space_group": "I4/mmm", "lattice_lengths_A": [4.313, 4.313, 13.158], "face": "(001)", "cells_in_the_ending": 1, "outer_planes_before_relaxing": "KO, UO₂ at 2.0 Å", "on_the_relaxed_bare_face": "each element's outermost atom lies at a depth of 0.0 Å for K, 0.1 Å for O and 2.0 Å for U", "hse06_gap_eV": 3.28, "r2scan_rvv10_gap_without_spin_orbit_coupling_eV": 2.23, "spin_orbit_coupling_included": true, "bare_ionisation_energy_eV": 4.66, "bare_electron_affinity_eV": 1.37}, "film": {"formula": "TiPtSn", "space_group": "F-43m", "lattice_lengths_A": [6.178, 6.178, 6.178], "face": "(100)", "cells_in_the_ending": 2, "outer_planes_before_relaxing": "Pt, Ti₂Sn₂ at 1.5 Å", "on_the_relaxed_bare_face": "each element's outermost atom lies at a depth of 0.0 Å for Pt, 1.1 Å for Sn and 1.3 Å for Ti", "note": "The lattice lengths are the unstrained crystal's, and the bare levels the strained film's.", "hse06_gap_eV": 1.21, "r2scan_rvv10_gap_without_spin_orbit_coupling_eV": 0.99, "spin_orbit_coupling_included": true, "bare_ionisation_energy_eV": 4.8, "bare_electron_affinity_eV": 3.59}, "fit": "2 cells of TiPtSn(100) on 2 of K₂UO₄(001), with [001] along [1-10], in 37.2 Å² and 90 atoms; the film is strained by −1.3% and −1.3% in the plane and +1.4% along its normal", "values": {"valence_offset_eV": 1.85, "conduction_offset_eV": -0.23, "work_of_separation_J_per_m2": 0.67, "shortest_distance_across_A": 2.11, "interface_dipole_eV": 1.99, "alignment": "straddling (type I), with the lower conduction edge in TiPtSn and the higher valence edge in TiPtSn"}, "standard_errors": {}, "definitions": {"valence_offset_eV": "The film's valence edge less the substrate's.", "conduction_offset_eV": "The film's conduction edge less the substrate's.", "work_of_separation_J_per_m2": "The energy to part the interface into two relaxed slabs, with the film still strained.", "shortest_distance_across_A": "The shortest distance between an atom of the substrate and one of the film.", "interface_dipole_eV": "How far joining raises the film's levels against the substrate's, from where a common vacuum level puts them."}, "search": ["the learned potential PET-MAD, with D3's dispersion, relaxed 32 placings, and has a work of separation of 0.82 J/m² for this one", "K₂UO₄ ends, before relaxing and in one cell of its face, in KO, UO₂ at 2.0 Å", "TiPtSn(100) is made neutral by a partly filled outer plane, and ends, before relaxing and in 2 cells of its face, in Pt, Ti₂Sn₂ at 1.5 Å"], "other_endings": [], "bonding": "shortest distance across 2.11 Å (Pt–O, the film's atom first); contacts within 1.17 times their covalent radii and 0.7 Å of both atoms' shortest: Pt–O 2.7 per nm² at 2.11 Å, Sn–K 10.8 per nm² at 3.93–3.95 Å, Ti–K 10.8 per nm² at 4.15–4.16 Å", "structure": {"cell_A": [[4.313, 4.313, 0.0], [-4.313, 4.313, 0.0], [0.0, 0.0, 57.6]], "symbols": "K O U O O O K K O U O O O K K O U O O O K K O U O O O K K O U O O O K K O U O O O K Pt Ti Sn Ti Sn Pt Pt Ti Sn Ti Sn Pt Pt Ti Sn Ti Sn Pt Pt Ti Sn Ti Sn Pt Pt Ti Sn Ti Sn Pt Pt Ti Sn Ti Sn Pt Pt Ti Sn Ti Sn Pt Pt Ti Sn Ti Sn Pt", "substrate_atoms": 42, "positions_from_the_learned_potential_A": [[2.15, 2.16, 7.0], [-0.0, 0.01, 7.05], [4.31, 4.32, 8.97], [2.15, 4.31, 8.96], [-0.01, 6.47, 8.96], [-0.0, 0.0, 10.9], [2.16, 2.16, 10.97], [4.31, 4.31, 13.52], [2.16, 2.16, 13.58], [2.16, 2.16, 15.51], [-0.0, 6.47, 15.51], [2.16, 4.31, 15.51], [2.16, 2.16, 17.45], [0.0, 0.0, 17.51], [-2.15, 6.46, 20.06], [-0.03, 8.52, 20.15], [4.3, 4.3, 22.07], [-2.14, 4.26, 22.04], [0.02, 2.17, 21.94], [0.01, 0.09, 23.95], [2.12, 2.14, 24.14], [2.15, 6.47, 7.0], [-0.0, 4.32, 7.05], [-0.0, 4.32, 8.97], [-2.16, 4.31, 8.96], [-0.01, 2.16, 8.96], [-0.0, 4.32, 10.9], [-2.16, 2.16, 10.97], [-0.0, 4.31, 13.52], [2.16, 6.47, 13.58], [2.16, 6.47, 15.51], [-0.0, 2.16, 15.51], [-2.16, 4.31, 15.51], [2.16, 6.47, 17.45], [0.0, 4.31, 17.51], [2.13, 6.46, 20.06], [0.01, 4.41, 20.09], [-0.02, 4.3, 22.03], [2.11, 4.34, 22.09], [-0.06, 6.42, 22.19], [-0.03, 4.18, 24.07], [2.14, 6.46, 24.14], [4.28, 4.3, 50.6], [-0.04, 2.02, 49.24], [1.8, 4.3, 49.59], [-0.04, 6.57, 49.24], [-1.88, 4.3, 49.59], [2.11, 6.46, 47.84], [2.11, 2.14, 47.84], [-2.2, 4.3, 46.3], [-0.04, 6.45, 46.24], [2.11, 4.3, 46.3], [-0.04, 2.14, 46.24], [4.27, 4.3, 44.71], [-0.05, 4.3, 44.71], [-0.05, 2.14, 43.14], [2.11, 4.3, 43.14], [-0.05, 6.45, 43.14], [-2.2, 4.3, 43.14], [2.11, 6.45, 41.58], [2.11, 2.14, 41.58], [-2.2, 4.3, 40.01], [-0.05, 6.45, 40.01], [2.11, 4.3, 40.01], [-0.05, 2.14, 40.01], [4.27, 4.3, 38.45], [-0.05, 4.3, 38.45], [-0.05, 2.14, 36.88], [2.11, 4.3, 36.88], [-0.05, 6.45, 36.88], [-2.2, 4.3, 36.88], [2.11, 6.45, 35.31], [2.11, 2.14, 35.31], [-2.2, 4.3, 33.75], [-0.05, 6.45, 33.75], [2.11, 4.3, 33.75], [-0.05, 2.14, 33.75], [4.27, 4.3, 32.18], [-0.05, 4.3, 32.18], [-0.05, 2.14, 30.59], [2.11, 4.3, 30.65], [-0.04, 6.46, 30.59], [-2.2, 4.3, 30.65], [2.11, 6.45, 29.06], [2.11, 2.14, 29.05], [-2.0, 4.3, 27.65], [-0.04, 6.75, 27.33], [1.9, 4.3, 27.65], [-0.05, 1.83, 27.33], [-0.04, 4.3, 26.13]], "relaxed_positions_A": [[2.15, 2.16, 7.0], [-0.0, 0.01, 7.05], [4.31, 4.32, 8.97], [2.15, 4.31, 8.96], [-0.01, 6.47, 8.96], [-0.0, 0.0, 10.9], [2.16, 2.16, 10.97], [4.31, 4.31, 13.52], [2.16, 2.16, 13.58], [2.16, 2.16, 15.51], [0.0, 6.47, 15.51], [2.16, 4.31, 15.51], [2.16, 2.16, 17.45], [0.0, 0.0, 17.51], [-2.14, 6.47, 20.08], [-0.04, 8.53, 20.15], [4.3, 4.31, 22.07], [-2.14, 4.26, 22.05], [0.03, 2.17, 21.96], [0.01, 0.09, 23.94], [2.12, 2.14, 24.14], [2.15, 6.47, 7.0], [-0.0, 4.32, 7.05], [-0.0, 4.32, 8.97], [-2.16, 4.31, 8.96], [-0.01, 2.16, 8.96], [-0.0, 4.32, 10.9], [-2.16, 2.16, 10.97], [0.0, 4.31, 13.52], [2.16, 6.47, 13.58], [2.16, 6.47, 15.51], [0.0, 2.16, 15.51], [-2.16, 4.31, 15.51], [2.16, 6.47, 17.45], [0.0, 4.31, 17.51], [2.12, 6.46, 20.08], [0.01, 4.41, 20.11], [-0.01, 4.31, 22.06], [2.11, 4.35, 22.1], [-0.06, 6.44, 22.18], [-0.04, 4.2, 24.07], [2.14, 6.46, 24.14], [4.28, 4.29, 50.68], [-0.04, 2.02, 49.32], [1.8, 4.3, 49.67], [-0.04, 6.57, 49.32], [-1.88, 4.29, 49.67], [2.11, 6.45, 47.92], [2.11, 2.14, 47.92], [-2.2, 4.29, 46.38], [-0.04, 6.45, 46.32], [2.12, 4.29, 46.38], [-0.04, 2.14, 46.32], [4.27, 4.29, 44.79], [-0.04, 4.29, 44.79], [-0.04, 2.14, 43.22], [2.11, 4.29, 43.22], [-0.04, 6.45, 43.22], [-2.2, 4.29, 43.22], [2.11, 6.45, 41.66], [2.11, 2.14, 41.66], [-2.2, 4.29, 40.09], [-0.04, 6.45, 40.09], [2.11, 4.29, 40.09], [-0.04, 2.14, 40.09], [4.27, 4.29, 38.53], [-0.04, 4.29, 38.53], [-0.04, 2.14, 36.96], [2.11, 4.29, 36.96], [-0.04, 6.45, 36.96], [-2.2, 4.29, 36.96], [2.11, 6.45, 35.39], [2.11, 2.14, 35.39], [-2.2, 4.29, 33.83], [-0.04, 6.45, 33.83], [2.11, 4.29, 33.83], [-0.04, 2.14, 33.83], [4.27, 4.29, 32.26], [-0.04, 4.29, 32.26], [-0.04, 2.14, 30.68], [2.12, 4.29, 30.72], [-0.04, 6.44, 30.68], [-2.21, 4.29, 30.72], [2.11, 6.45, 29.16], [2.11, 2.14, 29.16], [-2.04, 4.29, 27.69], [-0.04, 6.71, 27.43], [1.96, 4.29, 27.69], [-0.04, 1.87, 27.44], [-0.04, 4.29, 26.18]], "largest_force_eV_per_A": 0.069}, "notes_on_the_results": {"warnings": ["Alone, the slab of TiPtSn has states deep in its gap, as a face that isn't fully reconstructed does. Its bare levels, the dipole and the work may therefore be far from a real surface's, and so may the line-up where the crystals hardly bond.", "The joined cell has next to no gap in r²SCAN, so the offsets depend on how the states there are filled."]}, "run_times": ["structure search with the learned potential PET-MAD and D3 (90 atoms): 123 s on 16 vCPUs (AMD EPYC).", "r²SCAN+rVV10 potentials and edges of a bulk crystal in our DFT code (7 atoms): 7 s on 16 vCPUs (AMD EPYC).", "HSE06 band edges of a bulk crystal in our DFT code (7 atoms): 39 s on 16 vCPUs (AMD EPYC).", "r²SCAN+rVV10 potentials and edges of a bulk crystal in our DFT code (3 atoms): 5 s on 16 vCPUs (AMD EPYC).", "HSE06 band edges of a bulk crystal in our DFT code (3 atoms): 8 s on 16 vCPUs (AMD EPYC).", "r²SCAN+rVV10 relaxation of a slab in our DFT code, 2 runs (42 to 90 atoms): 192 to 5,745 s each on 16 vCPUs (Intel Xeon).", "r²SCAN+rVV10 single point of a slab in our DFT code, 2 runs (42 to 90 atoms): 98 to 1,038 s each on 16 vCPUs (Intel Xeon).", "r²SCAN+rVV10 relaxation of a slab in our DFT code (48 atoms): 200 s on 16 vCPUs (Intel Xeon).", "r²SCAN+rVV10 single point of a slab in our DFT code (48 atoms): 56 s on 16 vCPUs (Intel Xeon)."]}